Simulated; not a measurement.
{"property": "energy of slip along a plane", "host": "CoSn", "host_structure": "CoSn-type", "slip": "slip by [0 0 0 1] on (1 1 -2 0)", "series": ["The slip by [0 0 0 1] on (1 1 -2 0) in CoSn-type crystals", "Slip in CoSn-type CoSn"], "definition": "It's the generalised stacking-fault energy: the excess over the perfect crystal, for each unit of area, as the crystal above a plane slips on that below. Its highest value is the unstable fault energy, and isn't a dislocation's Peierls barrier. On the straight path the atoms and the cell relax only along the normal. Its second half mirrors its first. On the free path they also relax sideways, at right angles to the vector. No atom relaxes along the vector, and the plane keeps its smallest cell, so a lower route may exist. This slip was chosen for its wide gap and short vector, and needn't be one that the crystal uses. Where the plane has unlike gaps between its layers of atoms, the curve is for one of them, which the structure shows.", "method": "r²SCAN, with plane waves and PAW, in a leaning periodic cell of 48 atoms with no vacuum, and one slip plane in its 21 Å. The learned potential PET-MAD mapped 165 shifts, up to 1.5 Å to either side of the straight path. Its lowest route gave the free path's starts. The plane waves faded out smoothly about a cutoff of 510 eV, with Gaussian smearing of 0.2 eV, and energies are taken to zero width. It was relaxed on 8×4×2 (generalised) k-points, and its energy is on 13×6×2 (generalised). The DFT code's search for lower electronic states ran on each final structure, on the coarser mesh, and included magnetic ones. PBEsol, RPBE and LDA repeated the highest points as single points on r²SCAN's structures, at 390, 390 and 390 eV. The structures were scaled by 0.996 for PBEsol, 1.019 for RPBE and 0.986 for LDA, which brings the pure host to that functional's own volume. There is no spin–orbit coupling, and no vibration or temperature. Neighbours are listed out to 3.15 Å, or to 1.22 times the nearest one's distance if that is more.", "known_errors": "The energy of slip hasn't been checked against measurements. Cells half as long again moved six curves' tops by 0.3% on average. A search on a wider grid, with about four times the points, found no lower unbroken path for any of 20 curves drawn at random.", "doubts": ["Some of these results are doubtful; see the notes after them."], "geometry_r2SCAN": {"vector_in_the_printed_cells_ang": [-4.19, 0.0, 0.0], "its_length_ang": 4.19, "gap_between_the_atomic_planes_ang": 1.31}, "straight_path": {"highest_energy_mJ_per_m2": {"r2SCAN": 2312, "PBEsol": 2350, "RPBE": 1839, "LDA": 2443}, "agreement": "The methods agree on the sign. They span 604, or 27% of their mean size.", "its_share_of_the_vector": 0.5, "steepest_slope_r2SCAN_GPa": 19.03, "curve_r2SCAN": {"share_of_the_vector": [0.062, 0.125, 0.188, 0.25, 0.312, 0.375, 0.438, 0.5], "energy_mJ_per_m2": [148, 529, 1015, 1496, 1877, 2130, 2272, 2312], "restoring_stress_GPa": [10.88, 17.27, 18.97, 16.92, 11.71, 7.06, 2.87, 0.0], "expansion_along_the_normal_ang": [0.02, 0.07, 0.15, 0.3, 0.53, 0.74, 0.91, 0.97], "shortest_distance_across_the_plane_ang": ["Sn–Co 2.42", "Sn–Co 2.34", "Sn–Co 2.31", "Sn–Co 2.32", "Sn–Co 2.36", "Sn–Co 2.41", "Sn–Co 2.45", "Sn–Co 2.47"]}, "at_the_highest_point_r2SCAN": {"on_the_coarser_mesh_mJ_per_m2": 2313, "nearest_inequivalent_atoms": [{"element": "Co", "height_ang": -1.52, "neighbours_ang": "1 Sn at 2.465, 2 Co at 2.499, 4 Sn at 2.607", "bader_charge_e": -0.29}, {"element": "Sn", "height_ang": -1.35, "neighbours_ang": "2 Co at 2.575, 1 Co at 2.603", "bader_charge_e": 0.34}, {"element": "Sn", "height_ang": -1.17, "neighbours_ang": "1 Co at 2.466, 2 Co at 2.607, 2 Co at 2.626, 1 Sn at 3.025, 1 Sn at 3.077", "bader_charge_e": 0.2}, {"element": "Co", "height_ang": 1.17, "neighbours_ang": "2 Sn at 2.454, 1 Co at 2.463, 1 Sn at 2.466, 1 Sn at 2.529, 1 Co at 2.580", "bader_charge_e": -0.29}, {"element": "Sn", "height_ang": 2.2, "neighbours_ang": "2 Co at 2.454, 2 Co at 2.592, 2 Co at 2.649, 1 Sn at 3.025, 1 Sn at 3.105", "bader_charge_e": 0.3}, {"element": "Sn", "height_ang": 2.29, "neighbours_ang": "2 Co at 2.529, 2 Co at 2.638, 1 Co at 2.644", "bader_charge_e": 0.35}], "cell_ang": [[4.19, 0.0, 0.0], [0.0, 9.075, 0.0], [-2.095, 0.0, 21.926]], "atoms_ang": ["Co 0.000 6.806 0.646", "Co 0.000 2.269 0.646", "Co 0.000 0.000 1.945", "Sn 0.000 4.537 1.937", "Sn 2.095 1.512 1.952", "Sn 2.095 7.562 1.952", "Co 0.000 2.269 3.270", "Co 0.000 6.806 3.270", "Co 0.000 4.537 4.540", "Sn 0.000 0.000 4.542", "Sn 2.095 6.050 4.578", "Sn 2.095 3.025 4.578", "Co 0.000 6.806 5.902", "Co 0.000 2.269 5.902", "Co 0.000 0.000 7.133", "Sn 0.000 4.537 7.103", "Sn 2.095 1.512 7.231", "Sn 2.095 7.562 7.231", "Co 0.000 2.269 8.519", "Co 0.000 6.806 8.519", "Co 0.000 4.537 9.568", "Sn 0.000 0.000 9.736", "Sn 2.095 6.050 9.910", "Sn 2.095 3.025 9.910", "Co 2.095 6.806 12.257", "Co 2.095 2.269 12.257", "Co 2.095 0.000 13.485", "Sn 2.095 4.537 13.374", "Sn 0.000 1.512 13.287", "Sn 0.000 7.562 13.287", "Co 2.095 2.269 14.720", "Co 2.095 6.806 14.720", "Co 2.095 4.537 16.018", "Sn 2.095 0.000 16.041", "Sn 0.000 6.050 15.998", "Sn 0.000 3.025 15.998", "Co 2.095 6.806 17.329", "Co 2.095 2.269 17.329", "Co 2.095 0.000 18.641", "Sn 2.095 4.537 18.642", "Sn 0.000 1.512 18.636", "Sn 0.000 7.562 18.636", "Co 2.095 2.269 19.951", "Co 2.095 6.806 19.951", "Co 2.095 4.537 21.256", "Sn 2.095 0.000 21.257", "Sn 0.000 6.050 21.258", "Sn 0.000 3.025 21.258"]}}, "free_path": "It leapt 1.8 Å sideways between two points, past a ridge that wasn't calculated, so it gives no barrier.", "perfect_crystal_r2SCAN": {"space_group": "P6/mmm (191)", "unstrained_cell_to_which_the_indices_refer": {"a_ang": 5.239, "b_ang": 5.239, "c_ang": 4.19, "alpha": 90.0, "beta": 90.0, "gamma": 120.0}, "bulk_modulus_at_fixed_shape_and_sites_GPa": 143, "atoms": [{"element": "Co", "neighbours_ang": "4 Sn at 2.584, 4 Co at 2.620, 2 Sn at 2.620", "bader_charge_e": -0.34}, {"element": "Sn", "neighbours_ang": "6 Co at 2.620", "bader_charge_e": 0.41}, {"element": "Sn", "neighbours_ang": "6 Co at 2.584, 3 Sn at 3.025", "bader_charge_e": 0.3}]}, "notes_on_the_results": {"doubts": ["In r²SCAN the DFT code warned of unfinished_magnetic_search.", "For 6 of the structures r²SCAN's search found a state with moments on most atoms of an element, of up to 1.6 μB, and up to 23.1 meV an atom lower. The host isn't a magnet, so that was taken as the functional's error, and the state without spin is given.", "In RPBE a state with moments on most atoms of an element lay lower, and was set aside for the one without spin."]}, "run_times": ["r²SCAN relaxation of the perfect crystal, in the DFT code (6 atoms): 287 s on 8 vCPUs (AMD EPYC).", "a search of paths of slip on the learned potential PET-MAD (30 atoms): 59 s on 16 vCPUs (AMD EPYC).", "r²SCAN single points of the perfect crystal, in the DFT code (48 atoms): 2,615 s on 8 vCPUs (AMD EPYC).", "r²SCAN relaxations and single points along a slip, in the DFT code, 24 runs (48 atoms): 2,339 to 20,791 s each on 16 vCPUs (AMD EPYC, AMD EPYC 9755, Intel Xeon, Intel Xeon 6975P-C).", "PBEsol search for the perfect crystal's volume, in the DFT code (6 atoms): 16 s on 8 vCPUs (AMD EPYC).", "PBEsol single points on r²SCAN's structures, in the DFT code (48 atoms): 1,973 s on 16 vCPUs (AMD EPYC 9755).", "RPBE search for the perfect crystal's volume, in the DFT code (6 atoms): 21 s on 8 vCPUs (AMD EPYC).", "RPBE single points on r²SCAN's structures, in the DFT code (48 atoms): 3,235 s on 16 vCPUs (Intel Xeon 6975P-C).", "LDA search for the perfect crystal's volume, in the DFT code (6 atoms): 15 s on 8 vCPUs (AMD EPYC).", "LDA single points on r²SCAN's structures, in the DFT code (48 atoms): 1,289 s on 16 vCPUs (Intel Xeon 6975P-C)."]}